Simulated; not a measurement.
{"property": "structure and energy of a dislocation's core", "host": "C", "host_structure": "diamond-cubic", "dislocation": "perfect screw dislocation", "burgers_vector": "1/2⟨110⟩, 2.52 Å long", "line": "⟨110⟩", "form": "a bonding from a further search, split or spread over 5 Å", "series": "The perfect screw dislocation by host and by form, and the dislocations of diamond.", "cell": "A periodic cell of 576 atoms, 10.1 Å long along the line, has two straight dislocations of opposite sign. Each lies 10 Å from the nearest other, and the cell was strained to cancel its mean stress, except along the line. They were begun undissociated, and the cell is too small for widely split partials.", "method": "Plane-wave PAW DFT, at 0 K, with no vibrations or spin–orbit coupling. Every run has a cutoff of 330 eV (the middle of its fade, and below the program's default for many elements) and Gaussian smearing of 0.01 eV. r²SCAN relaxed the structures, at its own lattice. The values in HSE06 and a dielectric-dependent r²SCAN hybrid (17.3% exact exchange, which is 1/ε∞ in r²SCAN) are single points on those. Each supercell's energy follows the DFT code's search for lower electronic states, magnetic ones included. Forces are under 0.005 eV/Å on a 1×1×1 k-mesh that is shifted by a quarter step. The final energies and bands are on Γ-centred meshes, of 1×1×4 in r²SCAN, and 1×1×2 in HSE06 and the dielectric-dependent r²SCAN hybrid.", "search": "Classical potentials, fitted to other crystals of this sort or to this one, relaxed 7580 starts from elasticity, some after heating. DFT relaxed 2 of their low or well-known forms. It also relaxed 3 from further searches in this crystal or its relatives, by DFT or with a potential's help. The learned potential PET-MAD then relaxed 320 random leaps from the lowest, and DFT relaxed 1 of its other forms. Only neutral cells of this period were tried.", "definition": "Energies are for each Å of one dislocation, as the mean of the two. The excess is over the same atoms in the perfect crystal, and depends on this cell. The core's energy is that less the array's anisotropic elastic energy, such that a lone dipole of width d along x has 2 E_core + 2 K ln(d/b). So it depends on the choice of b as the core's radius. The excess volume is the cell's over the crystal's for the same atoms, at the crystal's length along the line. Forms are compared by the core's energy, with r²SCAN's elastic energies in every method.", "known_errors": "This kind of calculation missed its check against measurements. Only 4 of 11 HSE06 level depths were within a factor of 1.5 (median error 61%), and those of partials in CdTe, ZnSe and GaN, which charge each other in these cells, were 680–850% too deep. r²SCAN matched 9 of 11 imaged forms, no better than guessing, missing AlN's edge and GaN's mixed core. Two spacings in CdTe were 1% and 11% too wide. Energies and bond lengths are unchecked. For the lowest forms of 12 partials and Lomer dislocations, a cell with 1.8 times the atoms changed the core's energy by 0.005 eV/Å (2%) on average, and the array's HSE06 gap by 0.05 eV (5%). Split and metallic cores can change several times as much. In 19 random cases, twice as many leaps from another seed found a lower form twice, by up to 0.015 eV/Å (4%), and once missed the first search's, by 0.07 eV/Å (12%). In 58 tests of r²SCAN, PBEsol and RPBE on small cells, these settings gave forces within 0.5% of those at 600 eV with the default cores.", "doubts": ["Some of these results are doubtful; see the notes after them."], "excess_energy_eV_per_ang": {"r²SCAN": 3.086, "HSE06": 3.168, "dielectric-dependent r²SCAN hybrid": 3.227}, "agreement": "They span 0.141 eV/Å, or 4% of their mean size.", "in_r²SCAN": {"core_energy_eV_per_ang": 1.415, "elastic_energy_eV_per_ang": 1.671, "prefactor_K_eV_per_ang": 1.703, "excess_volume_ang3_per_ang": 2.4, "crystal": {"lattice_ang": {"a": 3.56}, "stiffness_GPa": {"C11": 1115, "C12": 120, "C44": 589}}}, "forms": {"energy_over_r²SCAN's_lowest_form_eV_per_ang": {"a bonding from a further search, split or spread over 5 Å": {"r²SCAN": 0.0, "HSE06": 0.0, "dielectric-dependent r²SCAN hybrid": 0.0}, "glide set, reconstructed with a double period": {"r²SCAN": 0.183, "HSE06": 0.182, "dielectric-dependent r²SCAN hybrid": 0.179}, "another bonding, which relaxed from the start 'shuffle set, in the middle of a six-membered ring' (rings as seen along the line)": {"r²SCAN": 0.34, "HSE06": 0.372, "dielectric-dependent r²SCAN hybrid": 0.329}}, "agreement": "No method puts another form more than 0.005 eV/Å below r²SCAN's lowest."}, "Kohn_Sham_levels": {"about": "In eV above the perfect crystal's valence edge, as the potential at the atoms farthest from the cores places it, and at the mesh's k-points. Each lowest_empty_level includes any fall that r²SCAN finds on a mesh with 3×3 points across the line, which catches valleys away from Γ. They include the shifts from the array's strain. Where has_gap is false, bands overlap or are partly filled. bands has up to four filled and four empty ones that reach into the gap (in a magnetic cell each is one spin's), each as its lowest and highest level, its filling, and at its end nearest mid-gap its shares within 2.3 bonds of each core (where an even spread gives 0.13).", "r²SCAN": {"crystal's_gap": 4.38, "highest_filled_level": 0.03, "lowest_empty_level": 3.66, "has_gap": true}, "HSE06": {"crystal's_gap": 5.29, "highest_filled_level": 0.04, "lowest_empty_level": 4.6, "has_gap": true, "bands": [[4.63, 4.67, 0.0, 0.15, 0.15], [4.67, 4.86, 0.0, 0.2, 0.2], [4.86, 4.94, 0.0, 0.24, 0.24], [4.86, 4.96, 0.0, 0.24, 0.25]]}, "dielectric-dependent r²SCAN hybrid": {"crystal's_gap": 5.59, "highest_filled_level": 0.03, "lowest_empty_level": 4.9, "has_gap": true}}, "structure_in_r²SCAN": {"about": "z is along the line, and y normal to {111}. The atoms nearest to a core are given as element, x, y and z in Å from its middle, and Löwdin charge in e (less the cell's mean). Atoms count as bonded within 1.2 times the crystal's bond.", "cell_ang": [[13.41, -12.39, 1.61], [13.03, 12.39, -1.18], [0.0, 0.0, 10.07]], "one of the two cores": {"period_ang": 5.03, "in_10.07_ang_of_line": {"rings_of_3_4_5_or_7_atoms": {"5": 16, "7": 24}, "atoms_without_their_four_usual_neighbours": {}}, "shortest_and_longest_bonds_ang": {"C–C": [1.45, 1.79]}, "least_and_greatest_bond_angle_deg": [93, 125], "least_and_greatest_Voronoi_volume_percent_over_the_crystal's": [-6.3, 13.9], "atoms": ["C -0.17 -1.25 7.48 0.01", "C -0.17 -1.25 2.44 0.01", "C -0.21 -1.29 4.23 -0.02", "C -0.21 -1.29 9.26 -0.02", "C -1.25 -0.50 6.86 0.01", "C -1.25 -0.50 1.83 0.01", "C -1.27 -0.55 5.08 -0.02", "C -1.28 -0.55 0.05 -0.02", "C 1.22 0.72 9.41 0.01", "C 1.22 0.72 4.38 0.01", "C 1.19 -0.77 4.60 0.00", "C 1.19 -0.77 9.63 0.00", "C 1.23 -0.72 2.25 0.01", "C 1.23 -0.72 7.28 0.01", "C 1.24 0.78 2.59 -0.02", "C 1.24 0.78 7.63 -0.02", "C 0.13 1.48 10.00 0.01", "C 0.13 1.48 4.96 0.01", "C 0.17 1.52 1.71 -0.02", "C 0.17 1.52 6.75 -0.02", "C -1.26 0.95 9.77 0.00", "C -1.26 0.95 4.74 0.00", "C -1.23 0.99 7.08 0.01", "C -1.23 0.99 2.05 0.01", "C 1.88 -1.21 0.92 0.00", "C 1.88 -1.21 5.95 0.00", "C 2.00 -1.30 8.47 0.02", "C 2.00 -1.30 3.43 0.02", "C -1.91 1.43 3.39 0.00", "C -1.91 1.43 8.42 0.00", "C -2.03 1.52 5.90 0.02", "C -2.03 1.52 0.87 0.02", "C -0.28 -2.73 1.90 -0.02", "C -0.28 -2.73 6.93 -0.02", "C -0.29 -2.78 4.33 0.01", "C -0.29 -2.78 9.36 0.01", "C -2.61 -1.11 7.39 -0.01", "C -2.61 -1.11 2.35 -0.01", "C -2.65 -1.14 9.99 0.01", "C -2.65 -1.14 4.96 0.01"]}}, "notes_on_the_results": {"doubts": ["A core is split or spread over 5 Å, so its parts lie nearer to the other dislocation than its middle does, and its energy depends on this cell more than a compact one's.", "The lowest form found is the glide-set core with one bond turned in each period. Its two dislocations lie off even spacing. "]}, "run_times": ["r²SCAN relaxations of a clean dipole's atoms and cell, in the DFT code, 4 runs (576 atoms): 492 to 1,007 s each on 8 vCPUs (AMD EPYC, Intel Xeon).", "r²SCAN band edges of a clean dipole, in the DFT code, 2 runs (576 atoms): 83 to 136 s each on 16 vCPUs (Intel Xeon).", "r²SCAN band edges of a clean dipole, in the DFT code (576 atoms): 595 s on 60 vCPUs (Intel Xeon).", "r²SCAN single point of a clean dipole, with a search for lower electronic states, in the DFT code (576 atoms): 545 s on 16 vCPUs (Intel Xeon).", "HSE06 single point of a clean dipole, with a search for lower electronic states, in the DFT code (576 atoms): 1,788 s on 16 vCPUs (Intel Xeon).", "dielectric-dependent r²SCAN hybrid single point of a clean dipole, with a search for lower electronic states, in the DFT code (576 atoms): 879 s on 16 vCPUs (AMD EPYC).", "a search for other forms of the cores, with the learned potential PET-MAD, 2 runs (576 atoms): 1,324 to 1,433 s each on 16 vCPUs (AMD EPYC).", "r²SCAN single point of the perfect supercell, with a search for lower electronic states, in the DFT code (576 atoms): 198 s on 16 vCPUs (AMD EPYC).", "HSE06 single point of the perfect supercell, with a search for lower electronic states, in the DFT code (576 atoms): 17 s on one H100.", "dielectric-dependent r²SCAN hybrid single point of the perfect supercell, with a search for lower electronic states, in the DFT code (576 atoms): 23 s on one H100."]}